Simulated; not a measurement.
{"series": "Single impacts of Ar at 25 eV on bare Si(100), with buckled dimers (p(2×2)), aimed at point 1 of an evenly scattered sequence", "what_changes": "the angle from the normal", "about": "These values are gathered from the members' own records, and the series may have further members that aren't given here. A pair of members is compared in the methods that have both. The methods disagree on it if two put it in opposite orders, each by more than any stated margin, and it's otherwise too close to tell if one is within that margin. Signs are counted likewise. A percentage is null where the mean size is within the margin. Agreement between methods doesn't show that they're right.", "quantities": [{"quantity": "the share of its energy that the projectile takes away, in %", "methods_and_checks": ["Each value is from one trajectory of a neutral atom into a slab at rest, by Born–Oppenheimer dynamics in VASP in the functional that is named. It hasn't been checked against measurements. The periodic cells are small, which can change what leaves and the damage. Such cells were tested against much larger ones with Ar, on a learned potential. Where either cell lost an atom off its top, both lost as many in about 70%. The counts of broken bonds differed by 28% of their mean. Bonds are judged by distance."], "members": [{"member": "0°", "note": "In r²SCAN: The Ar is reflected, and keeps 1.07 eV (4.3% of its energy). Nothing else leaves within 463 fs. No bond is left broken or new.", "r²SCAN": 4.3}, {"member": "30°", "note": "In r²SCAN: The Ar is reflected, and keeps 1.66 eV (6.6% of its energy). Nothing else leaves within 500 fs. Once relaxed, atoms of the slab that have moved by over 1 Å: 5 Si (the deepest began 1.4 Å beneath the host's top), of which 1 took a like atom's place. The furthest move is 3.16 Å. Bonds between its remaining atoms that are broken: 4 Si–Si. New ones: 6 Si–Si (2.30 to 2.68 Å). Its own record lists a doubt.", "r²SCAN": 6.6}, {"member": "55°", "note": "In r²SCAN: The Ar is reflected, and keeps 9.41 eV (37.6% of its energy). Nothing else leaves within 537 fs. Once relaxed, atoms of the slab that have moved by over 1 Å: 6 Si (the deepest began 1.4 Å beneath the host's top). The furthest move is 3.34 Å. Bonds between its remaining atoms that are broken: 3 Si–Si. New ones: 7 Si–Si (2.38 to 2.70 Å). Its own record lists a doubt.", "r²SCAN": 37.6}, {"member": "75°", "note": "In r²SCAN: The Ar is reflected, and keeps 20.07 eV (80.3% of its energy). Nothing else leaves within 244 fs. No bond is left broken or new.", "r²SCAN": 80.3}]}, {"quantity": "the projectile's greatest depth beneath the host's highest atom, in Å", "methods_and_checks": ["Each value is from one trajectory of a neutral atom into a slab at rest, by Born–Oppenheimer dynamics in VASP in the functional that is named. It hasn't been checked against measurements."], "members": [{"member": "0°", "r²SCAN": 1.28}, {"member": "30°", "note": "Its own record lists a doubt.", "r²SCAN": 0.9}, {"member": "55°", "note": "Its own record lists a doubt.", "r²SCAN": -1.01}, {"member": "75°", "r²SCAN": -1.59}]}, {"quantity": "the greatest kinetic energy of any of the slab's atoms, in eV", "methods_and_checks": ["Each value is from one trajectory of a neutral atom into a slab at rest, by Born–Oppenheimer dynamics in VASP in the functional that is named. It hasn't been checked against measurements."], "members": [{"member": "0°", "r²SCAN": 4.22}, {"member": "30°", "note": "Its own record lists a doubt.", "r²SCAN": 10.71}, {"member": "55°", "note": "Its own record lists a doubt.", "r²SCAN": 9.98}, {"member": "75°", "r²SCAN": 2.42}]}, {"quantity": "the potential energy at the step with the greatest force on the projectile, in eV", "methods_and_checks": ["Single points in VASP on structures from one r²SCAN trajectory for each member, counted from the slab at rest and the projectile far away. All the methods share those structures, and what an impact leaves is partly chance, so their agreement doesn't make a jump between members a trend. No such energy has been checked against a measurement."], "members": [{"member": "0°", "r²SCAN": 8.86, "r²SCAN+rVV10": 8.7, "PBEsol": 8.16, "RPBE": 9.32}, {"member": "30°", "note": "Its own record lists a doubt.", "r²SCAN": 9.41, "r²SCAN+rVV10": 9.27, "PBEsol": 8.83, "RPBE": 9.85}, {"member": "55°", "note": "Its own record lists a doubt.", "r²SCAN": 6.99, "r²SCAN+rVV10": 6.86, "PBEsol": 6.56, "RPBE": 7.44, "HSE06": 7.14}, {"member": "75°", "r²SCAN": 2.98, "r²SCAN+rVV10": 2.87, "PBEsol": 2.59, "RPBE": 3.25}], "agreement": {"margin": 0.2, "all methods": {"on_each_member's_sign": {"agree": 4, "disagree": 0}, "on_each_pair's_order": {"agree": 6, "disagree": 0}}, "r²SCAN+rVV10 against r²SCAN": {"on_each_member's_sign": {"agree": 4, "disagree": 0}, "on_each_pair's_order": {"agree": 6, "disagree": 0}, "mean_difference": -0.135, "mean_absolute_difference_as_percent_of_the_mean_size": 1.9, "mean_absolute_difference_in_changes_between_members_as_percent_of_their_mean_size": 0.8}, "PBEsol against r²SCAN": {"on_each_member's_sign": {"agree": 4, "disagree": 0}, "on_each_pair's_order": {"agree": 6, "disagree": 0}, "mean_difference": -0.525, "mean_absolute_difference_as_percent_of_the_mean_size": 7.4, "mean_absolute_difference_in_changes_between_members_as_percent_of_their_mean_size": 5.1}, "RPBE against r²SCAN": {"on_each_member's_sign": {"agree": 4, "disagree": 0}, "on_each_pair's_order": {"agree": 6, "disagree": 0}, "mean_difference": 0.405, "mean_absolute_difference_as_percent_of_the_mean_size": 5.7, "mean_absolute_difference_in_changes_between_members_as_percent_of_their_mean_size": 2.7}}}, {"quantity": "the lasting energy of the relaxed slab and of all that left it, in eV", "methods_and_checks": ["Single points in VASP on structures from one r²SCAN trajectory for each member, counted from the slab at rest and the projectile far away. All the methods share those structures, and what an impact leaves is partly chance, so their agreement doesn't make a jump between members a trend. No such energy has been checked against a measurement. The periodic cells are small, which can change what leaves and the damage. Such cells were tested against much larger ones with Ar, on a learned potential. Where either cell lost an atom off its top, both lost as many in about 70%. The counts of broken bonds differed by 28% of their mean. Bonds are judged by distance."], "members": [{"member": "0°", "note": "No bond is left broken or new."}, {"member": "30°", "note": "One k-point couples the damage to its periodic images, so each method's value includes +0.73 eV, by which a shifted 2×2 mesh changes r²SCAN's on the same structures. Its own record lists a doubt.", "r²SCAN": 3.1, "r²SCAN+rVV10": 3.01, "PBEsol": 2.5, "RPBE": 3.05}, {"member": "55°", "note": "One k-point couples the damage to its periodic images, so each method's value includes +1.06 eV, by which a shifted 2×2 mesh changes r²SCAN's on the same structures. Its own record lists a doubt.", "r²SCAN": 3.3, "r²SCAN+rVV10": 3.21, "PBEsol": 2.52, "RPBE": 3.33}, {"member": "75°", "note": "No bond is left broken or new."}], "agreement": {"margin": 0.3, "all methods": {"on_each_member's_sign": {"agree": 2, "disagree": 0}, "on_each_pair's_order": {"agree": 0, "disagree": 0, "too_close_to_tell": 1}}, "r²SCAN+rVV10 against r²SCAN": {"on_each_member's_sign": {"agree": 2, "disagree": 0}, "on_each_pair's_order": {"agree": 0, "disagree": 0, "too_close_to_tell": 1}, "mean_difference": -0.09, "mean_absolute_difference_as_percent_of_the_mean_size": 2.8, "mean_absolute_difference_in_changes_between_members_as_percent_of_their_mean_size": null}, "PBEsol against r²SCAN": {"on_each_member's_sign": {"agree": 2, "disagree": 0}, "on_each_pair's_order": {"agree": 0, "disagree": 0, "too_close_to_tell": 1}, "mean_difference": -0.69, "mean_absolute_difference_as_percent_of_the_mean_size": 21.6, "mean_absolute_difference_in_changes_between_members_as_percent_of_their_mean_size": null}, "RPBE against r²SCAN": {"on_each_member's_sign": {"agree": 2, "disagree": 0}, "on_each_pair's_order": {"agree": 0, "disagree": 0, "too_close_to_tell": 1}, "mean_difference": -0.01, "mean_absolute_difference_as_percent_of_the_mean_size": 1.3, "mean_absolute_difference_in_changes_between_members_as_percent_of_their_mean_size": null}}}]}